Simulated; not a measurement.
{"formula": "Cm(NO3)(SO4)·3H2O", "space_group": "P2_1/m", "property": "effective masses", "method": {"name": "r²SCAN+rVV10 without spin–orbit coupling or phonons, as the bare bands' conductivity masses, averaged over each edge's carriers at 300 K", "program": "The DFT code and BoltzTraP2 26.3.1"}, "notes": ["A carrier's mass is the harmonic mean over directions.", "The distance to the next band is the least at one k-point, among the states within 0.1 eV of the edge.", "The moments are held in their order, which a real crystal may have lost at 300 K. Another order, even of nearly the same energy, can halve or double a heavy mass.", "Values are capped at 50 mₑ. A heavier mass is only rough, and the interpolation's noise can make it far too light.", "In reality an actinide's 5f bands are much changed by spin–orbit coupling and by correlation, which are left out, so the figures for any edge that is made of them are only a rough guide.", "Coordinates of k are in the reciprocal axes of the conventional cell.", "The remaining notes are on the crystal's structure and ground state.", "Nearly all the compounds of Cm from which the hull is built are copies of like elements' compounds, so a missing competing phase is likelier than usual.", "The gap in r²SCAN+rVV10 is typically 20 to 30% too narrow, by our tests.", "With spin–orbit coupling a gap in r²SCAN+rVV10 is usually too narrow, so it needn't be nearer the real one than the gap without.", "r²SCAN+rVV10 can choose the wrong magnetic order, or give one to a crystal that really has none."], "caution": "Some of these results are doubtful; see the notes after them.", "structure": {"cell": {"a": 6.078, "b": 6.947, "c": 8.866, "beta": 93.8}, "sites": [["N", "2e", 0.1775, 0.25, 0.023], ["H", "4f", 0.025, 0.0508, 0.2722], ["H", "4f", 0.102, 0.5847, 0.4054], ["H", "4f", 0.2773, 0.636, 0.0573], ["Cm", "2e", 0.3482, 0.25, 0.7117], ["S", "2e", 0.4999, 0.25, 0.3813], ["O", "2e", 0.079, 0.25, 0.1398], ["O", "2e", 0.2773, 0.25, 0.4416], ["O", "2e", 0.6814, 0.25, 0.8833], ["O", "2e", 0.6573, 0.25, 0.518], ["O", "4f", 0.0248, 0.0487, 0.6612], ["O", "4f", 0.2283, 0.0953, 0.9592], ["O", "4f", 0.4735, 0.578, 0.7127]], "relaxed_in": "r²SCAN+rVV10", "starting_structure": "a guess, made by putting other elements into another crystal's structure, with its cell estimated from like compounds, by learned potentials and a fit to DFT's volumes"}, "values": {"electron_mass_mₑ": 5.6, "electron_masses_by_direction_mₑ": {"along b": 2.6, "along a": 6.7, "normal to the ab plane": "over 50"}, "electron_density_of_states_mass_mₑ": 6.6, "effective_density_of_conduction_states_at_300_K_per_cm3": 4.3e+20, "conduction_bottom_at": "zone-boundary point k = (0, 0, 0.5)", "distance_to_the_next_conduction_band_of_its_spin_eV": 0.16, "hole_mass_mₑ": 27, "hole_masses_by_direction_mₑ": {"along b": 12, "at 5° from a": "over 50", "at 5° from the normal to the ab plane": "over 50"}, "hole_density_of_states_mass_mₑ": 15, "effective_density_of_valence_states_at_300_K_per_cm3": 1.5e+21, "valence_top_at": "zone-boundary point k = (0.5, 0.5, 0)", "distance_to_the_next_valence_band_of_its_spin_eV": 0.01}, "ground_state": {"method": "r²SCAN+rVV10", "program": "dft", "energy_above_hull_meV_per_atom": 0, "magnetic_order": "antiferromagnetic", "kind_of_order_is_decided_in_this_method": false}, "notes_on_the_results": {"notes": ["Electrons, whose edge lies at the zone-boundary point k = (0, 0, 0.5): 2.63 mₑ along b, 6.65 along a and 1700 normal to the ab plane, with a harmonic mean of 5.65. Their density-of-states mass, with all bands and valleys, is 6.62 mₑ. At the edge's own wavevector, the next band of its spin lies 0.40 eV higher. Among the states within 0.1 eV of the edge, that vertical distance falls to about 0.16 eV.", "Holes, whose edge lies at the zone-boundary point k = (0.5, 0.5, 0): 12.2 mₑ along b, 53 at 5° from a and 88 at 5° from the normal to the ab plane, with a harmonic mean of 26.7. Their density-of-states mass, with all bands and valleys, is 15.1 mₑ. At the edge's own wavevector, the next band of its spin lies 0.11 eV lower. Among the states within 0.1 eV of the edge, that vertical distance falls to about 0.01 eV.", "The remaining notes are on the crystal's structure and ground state.", "The magnetic order is undecided, since the lowest states are too close to rank with confidence.", "The gap depends on the order: in r²SCAN+rVV10 and on the same k-points, another state, with a net moment of 7.0 μB per formula unit, has a gap that is 0.07 eV narrower."], "on_the_method": {"known_error": "We have no test on magnets or on bands as narrow as its electrons' and holes', whose masses depend strongly on the functional, and whose real carriers often hop as small polarons."}}, "run_times": {"this_property": ["r²SCAN+rVV10 single point with band energies, 5 runs (38 atoms, 120 k-points, spin-polarised): from 71 s (bands at 45 k-points) to 8.6 min (bands at 291 k-points) on 16 vCPUs, summing to 25 min.", "BoltzTraP2, band interpolation and Boltzmann transport (38 atoms, 18 bands, 357 irreducible k-points): 6 s on 4 vCPUs (AMD EPYC).", "Together these used 6.6 vCPU-hours."]}}